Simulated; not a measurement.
{"reaction": "MoOF4 + Si(OH)(CH3)(OSiH3)2 → MoO(OSi(CH3)(OSiH3)2)F3 + HF", "site": "Si(OH)(CH3)(OSiH3)2 stands for a silanol beside a methyl. The surface is a low-k SiOCH.", "what": "Exchange. It breaks Mo–F and H–O, and makes Mo–O and H–F.", "about": "In area-selective deposition, unwanted growth often starts at a few sites or flaws of the surface that should stay bare. This is one first reaction at such a site, of a precursor, a fragment of one, an inhibitor, a co-reactant or a by-product. The second reactant is a small molecule that stands for one site of a surface, and its other groups only cap the bonds that would go on into the solid. It's free in the gas, so it lacks the solid's stiffness, crowding and neighbouring sites, and a cap that bends round and binds can set a value or a trend. Each molecule is taken as a monomer, though some dimerise, as many of Al's do. The entropies and rates are those of two free molecules, so they don't give a chance of sticking to a surface. The reaction was listed by rule, so the same pair may react faster in another way, and its molecules may never have been made. A complex may be held by a cap, and needn't be the lowest. Formulas show which atoms were joined at the start, and no multiple bonds.", "method": {"program": "PySCF 2.15.1, in Gaussian basis sets with density fitting. Elements beyond Kr have scalar-relativistic core potentials, and lighter ones no relativity.", "search": "The learned potential OrbMol-v2 searched each molecule's shapes, conformers and spins. It sought the path from random guesses with the bonds half made, and by drawing the free molecules together, and followed each saddle down on both sides. Isomers of one complex are taken to interconvert freely.", "structures": "The lowest few forms of each molecule and the lowest path's saddles were relaxed in ωB97X-D3(BJ), in def2-TZVP with def2-SVP on C and H. So were that path's intermediates, and the reactants' complex and the deepest one where the potential binds them by over 34 kJ/mol, in one whole spin. That functional also gave the harmonic vibrations (by finite differences), the dipoles, the Mayer bond orders and the Hirshfeld charges, whose free atoms are spherical, spin-restricted Hartree–Fock ones. A structure that is marked as repeated is ωB97X-V's instead, as are its vibrations.", "energies": "Single points on those structures in def2-TZVPD, with no counterpoise correction. ωB97M-V is the main method, and each molecule has the spin that is lowest in it. Open shells are unrestricted, and so is a singlet saddle, pair's complex or molecule with a partly filled d shell, where ωB97X-D3(BJ) finds that lower. Those states were tested for stability only in that functional, from which the others start. The d⁰ molecules of Cr, Ru and Os were tested too, unless a doubt says otherwise, but are taken as open shells only where all four functionals prefer that by 8 kJ/mol or more, since exact exchange favours it. Other singlet molecules are restricted and untested. r²SCAN has no exact exchange, and usually puts barriers too low. Spin–orbit coupling is left out, but for the levels of free O, OH and halogen atoms, which are from separate first-order PBE0 runs in our DFT code.", "thermal_terms": "Ideal gases at 1 bar, of rigid rotors with unscaled harmonic vibrations, each in one conformer. The entropy of modes under about 100 cm⁻¹ is damped by Grimme's formula. All the methods share these terms.", "rates": "Transition-state theory from the free reactants over each saddle, with Eckart's tunnelling. That is in series with their meeting, as hard spheres 5 Å across, and with the products' parting, by detailed balance with such a meeting (or for a single product, with its falling apart at kT/h). They're forward rates, in the limit of high pressure, with any complex in a steady state. An error of 10 kJ/mol changes one eightfold at 300 °C. The shared entropies' error can be tenfold too, and isn't in the spread."}, "known_errors": ["Against measurements on small molecules, ωB97M-V missed three of our five marks. Its reaction enthalpies are off by 7 kJ/mol on average (8%) in 27 cases with no transition metal, which passed, and by 20 (24%) in 14 with one, which missed. Its 16 rates of abstraction are off threefold on average, which passed. Its 12 other rates are off twentyfold, and their changes between like cases by 106%, which missed. The worst are its only two of transition metals: Ti(NMe2)4 with NH3 is ten million times too slow, for no known reason, and Fe(CO)4 with H2, which changes spin, 20,000 times too fast. Its 20 activation energies are off by 7 kJ/mol (42%), which missed. In that order CCSD(T), which lacks that Ti case, is off by 6%, 16%, elevenfold, eightfold and 21%. Four more cases have no calculated rate. Nearly all the rates are of silanes and germanes, and none is of Mo, W, Ru, Rh or Ir, nor of an exchange between centres, a silylation, an addition to an oxo or a transfer of O.", "In 47 random cases with a rate, most of them small, a separate search from other random starts gave one over ten times higher in 1 (2%), by 300,000 times, and over ten times lower in 2.", "DFT refines only the potential's lowest saddle for a stage, unless that fails. ", "No site's model was checked against a measurement on a surface. So a small difference between two sites may be chance."], "molecules": {"MoOF4": {"spin": "singlet", "reacting_bonds": ["Mo–F 1.84 Å, order 0.90"], "charges_e": ["Mo +1.13"], "dipole_D": 0.24, "symmetry_number": 4}, "Si(OH)(CH3)(OSiH3)2": {"spin": "singlet", "reacting_bonds": ["H–O 0.96 Å, order 0.93"], "dipole_D": 0.54, "symmetry_number": 1}, "MoO(OSi(CH3)(OSiH3)2)F3": {"spin": "singlet", "reacting_bonds": ["Mo–O 1.86 Å, order 1.01"], "charges_e": ["Mo +1.05"], "dipole_D": 4.0, "symmetry_number": 1}, "HF": {"spin": "singlet", "reacting_bonds": ["H–F 0.93 Å, order 0.97"], "dipole_D": 1.9, "symmetry_number": 1}}, "reaction_enthalpy_at_298_K_kJ_mol": {"ωB97M-V": -20.0, "PW6B95-D3(BJ)": -28.8, "PBE0-D3(BJ)": -20.0, "r²SCAN-D4": -12.8, "range": "16.0 kJ/mol, 78% of their mean size", "signs": "agree"}, "of_which_zero_point_kJ_mol": -3.1, "reaction_entropy_at_298_K_J_mol_K": -56.8, "ωB97M-V_reaction_free_energy_at_1_bar_kJ_mol": {"100 °C": 1.2, "200 °C": 6.9, "300 °C": 12.3, "400 °C": 17.7}, "paths": [{"whole_spin": "singlet", "tries": 224, "path": "The lowest found. A lower one may exist.", "stages": [{"repeated": "So it was repeated in ωB97X-V, which gave any structure and vibrations here. ", "saddle_between": "the reactants' complex and the products' complex, by descents on the potential, whose saddle is like this one", "imaginary_mode_cm-1": "697i", "enthalpy_over_the_free_reactants_at_298_K_kJ_mol": {"ωB97M-V": -0.4, "PW6B95-D3(BJ)": -2.9, "PBE0-D3(BJ)": -2.1, "r²SCAN-D4": -5.6, "range": "5.2 kJ/mol, of values near zero", "signs": "too near zero to tell"}, "of_which_zero_point_kJ_mol": -4.6, "entropy_at_298_K_J_mol_K": -192.0, "parting": ["Mo–F 2.17 Å, order 0.44", "H–O 1.17 Å, order 0.49"], "forming": ["Mo–O 2.04 Å, order 0.64", "H–F 1.20 Å, order 0.43"], "charge_on_the_first_reactants_atoms_e": -0.04, "structure_Å": "Mo 0.00 0.00 0.00; F -0.43 1.62 0.71; F -1.17 0.30 -1.81; F 1.30 0.75 -1.06; F -1.62 -0.67 0.60; O 0.97 -0.72 1.11; C 0.49 -4.10 -2.51; H 0.16 -3.74 -3.50; H 1.58 -3.96 -2.43; H 0.28 -5.18 -2.46; Si -0.38 -3.21 -1.16; O -0.04 -1.56 -1.31; H -0.71 -0.81 -1.90; O 0.16 -3.64 0.30; Si -0.08 -3.92 1.90; H -0.74 -2.75 2.54; H -0.94 -5.12 2.06; H 1.24 -4.16 2.53; O -1.98 -3.37 -1.29; Si -3.46 -3.13 -0.60; H -3.34 -3.25 0.88; H -3.98 -1.79 -0.97; H -4.37 -4.19 -1.11"}], "lowest_complexes_found": [{"what": "the reactants' complex", "enthalpy_over_the_free_reactants_at_298_K_kJ_mol": {"ωB97M-V": -78.1, "PW6B95-D3(BJ)": -77.3, "PBE0-D3(BJ)": -71.2, "r²SCAN-D4": -74.5, "range": "6.9 kJ/mol, 9% of their mean size", "signs": "agree"}, "entropy_at_298_K_J_mol_K": -178.3, "parting": ["Mo–F 1.85 Å, order 0.90", "H–O 0.96 Å, order 0.91"], "forming": ["Mo–O 2.35 Å, order 0.25", "H–F 2.58 Å, order 0.00"], "charge_on_the_first_reactants_atoms_e": -0.1}]}], "rates": {"°C": [100, 200, 300, 400], "log10_rate_constant_cm3_per_molecule_and_s": {"ωB97M-V": [-16.5, -16.4, -16.3, -16.2], "PW6B95-D3(BJ)": [-16.1, -16.1, -16.1, -16.0], "PBE0-D3(BJ)": [-16.2, -16.2, -16.2, -16.1], "r²SCAN-D4": [-15.7, -15.8, -15.8, -15.8], "range": [0.8, 0.6, 0.5, 0.4]}, "ωB97M-V_log10_chance_per_collision": [-6.9, -6.8, -6.8, -6.8], "ωB97M-V_limited_at_300_°C_by": "a saddle", "ωB97M-V_tunnelling_factor_at_the_highest_saddle": [1.0, 1.0, 0.99, 0.98]}, "doubts": ["Some of these results are doubtful; see the notes after them."], "notes_on_the_results": {"doubts": ["In the product the new group has bent back and binds the metal again (Mo–O 2.50 Å, order 0.18), which lowers its enthalpy and entropy. A surface may not allow that, unless it's by a neighbouring group of the site itself."]}, "run_times": ["search over shapes, conformers and spins, with the learned potential OrbMol-v2, 4 runs (2 to 21 atoms): 12 to 137 s each on 4 vCPUs (AMD EPYC).", "ωB97X-D3(BJ) relaxations and vibrations, and single points in four functionals, in PySCF, 2 runs (6 to 17 atoms): 175 to 1,464 s each on 8 vCPUs (AMD EPYC).", "ωB97X-D3(BJ) relaxations and vibrations, and single points in four functionals, in PySCF (21 atoms): 3,962 s on 32 vCPUs (AMD EPYC).", "ωB97X-D3(BJ) relaxations and vibrations, and single points in four functionals, in PySCF (2 atoms): 10 s on 4 vCPUs (AMD EPYC).", "search for a reaction's path, with the learned potential OrbMol-v2, 2 runs (23 atoms): 982 to 1,676 s each on 16 vCPUs (AMD EPYC).", "ωB97X-D3(BJ) saddle search and vibrations, and single points in four functionals, in PySCF (23 atoms): 2,044 s on 32 vCPUs (Intel Xeon).", "ωB97X-V saddle search and vibrations, and single points in four functionals, in PySCF (23 atoms): 3,215 s on 32 vCPUs (Intel Xeon).", "ωB97X-D3(BJ) relaxation of a complex, its vibrations, and single points in four functionals, in PySCF (23 atoms): 3,325 s on 32 vCPUs (AMD EPYC)."]}